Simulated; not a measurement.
{"subject": "Diffusion of Nb along the coincidence interface of Ru(0001) with Ti-terminated TiN(111)", "series": ["Solutes and the host's own atoms diffusing along the coincidence interface of Ru(0001) with Ti-terminated TiN(111), in which the moving element changes", "Diffusion of Nb along interfaces of Ru (hcp), in which the liner or cap changes"], "method": "Plane-wave PAW r²SCAN, at a cutoff of 510 eV, with no spin–orbit coupling, zero-point energy, tunnelling or entropy. The periodic cell has 187 sites and one defect, 10.8 Å from its images. Its size is fixed, as are the atoms at its second interface, 12.9 Å away through the Ru and 9.5 Å on the other side. The perfect crystal's cell has 96 sites, and meshes that are about as dense. A learned potential proposed the defect's forms and the hops between them, some of several atoms at once, from 4.5 Å into the Ru, where heights are negative, to 1.0 Å beyond the interface. The guest wasn't tried on the sites of the TiN or inside that, where it may lie lower. An optimiser of ours then relaxed on r²SCAN's forces the forms that might be lowest, and the forms and saddles of the lowest routes, aiming at 0.03 eV/Å, on 4 k-points and with a Gaussian smearing of 0.25 eV. Those runs had no spin. It passed by those of the host's hops that the potential, corrected by the case's DFT results, put about 0.3 eV or more under their route's top. Hops in which atoms pass from site to site in a ring round the cell were left out. Each relaxed hop was traced from end to end, in steps that move no atom by more than about 1 Å, so a short one may have no points but its ends and its top. No frequencies were calculated. Each energy is a single point on 25 k-points, with a search for lower electronic states, extrapolated from a smearing of 0.15 eV. There the program solves a few k-points and interpolates to the rest, and the search's trials take a coarser mesh. The other methods are such single points on r²SCAN's deciding structures, on 25 k-points, scaled to their own volume of Ru: PBEsol (480 eV, lengths × 0.9954) and RPBE (480 eV, lengths × 1.0116). Lengths, charges and moments are r²SCAN's. A route is a chain of hops that carries Nb on without end, at least partly along the named direction, and its migration barrier is its highest point over that defect's lowest form. A guest and its vacancy or extra atom travel together, within about half the cell's width, so routes on which they part are left out. Each activation energy counts from the lowest state in its own cell, so where the interface binds the mover it can have a higher one than the crystal and still carry more. An activation energy adds the cost of forming that defect from the lowest state of Nb in the same cell, with the host's atoms taken from or given to the perfect crystal.", "known_errors": "In random cases without a gap, a second search, twice as hard and on another potential, changed the easiest direction's value by 0.03 eV on average (2% of the mean value), and by over 0.1 eV in 4 of 32, and the other direction's by 0.02 eV on average (1% of the mean value), and by over 0.1 eV in 3 of 32. In tests, mostly of metals' grain boundaries, a new search in a cell of about twice the area changed the easiest direction's value by 0.15 eV on average (8% of the mean value), and by over 0.1 eV in 7 of 12, and the other direction's by 0.13 eV on average (6% of the mean value), and by over 0.1 eV in 3 of 11. One ordered boundary or interface at 0 K isn't a real one, which is more disordered and has many routes.", "lab_check": "This sort missed its lab check, of activation energies along wires' interfaces. Differences between liners or caps were off by 0.39 eV, or 128% of their measured size. Real liners and caps are often amorphous, and ours are crystals.", "clean_interface": {"method": "r²SCAN", "surface_cells_of_wire_and_partner": [16, 13], "angle_between_their_shortest_lattice_vectors_deg": 13.9, "wire_strain_percent": 0, "partner_principal_strains_percent": [0.3, 0.3], "wire_thickness_A": 12.9, "partner_thickness_A": 9.5, "wire_atoms_in_a_full_layer": 16, "wire_atoms_added_at_the_interface": 0, "wires_outer_layers": [{"atoms": 16, "spacing_from_the_partners_first_layer_A": 2.24}], "pairs_across_the_interface": {"Ru-N": {"shortest_A": 3.45}, "Ru-Ti": {"shortest_A": 2.41, "within_3.67_A": {"pairs_per_nm2": 53.3, "mean_A": 2.99}}}, "work_of_separation_J_m2": 5.19, "work_of_parting_one_layer_within_the_wire_J_m2": 4.95, "found_by": "learned potentials' searches over translations and the number of the wire's atoms, with the lowest forms relaxed in r²SCAN. The orientation and termination were chosen, and the interface was kept sharp."}, "in_the_perfect_crystal": [{"defect": "Nb on a site", "searched": {"PET-MAD": {"starts": 5, "forms": 1}, "r²SCAN": {"forms": 1}}, "forms": [{"form": "A", "Nb": {"neighbours_A": {"Ru": [2.67, 2.67, 2.67, 2.67, 2.68, 2.68, 2.74, 2.74, 2.74, 2.74, 2.74, 2.74]}, "next_atom_beyond_those_A": 3.77, "Voronoi_volume_A3": 14.0, "from_the_nearest_Ru_site_A": 0.0, "Bader_charge_e": 1.32}, "over_the_lowest_form_eV": {"r²SCAN": 0.0}}], "lowest_form_over_the_lowest_state_of_Nb_here_eV": {"r²SCAN": 0.0, "PBEsol": 0.0, "RPBE": 0.0}}, {"defect": "Nb in place of Ru, with one Ru vacancy", "searched": {"PET-MAD": {"starts": 40, "forms": 11, "paths": 45}, "r²SCAN": {"forms": 5, "paths": 3, "further_tops_looked_at": 1}}, "forms": [{"form": "A", "Nb": {"neighbours_A": {"Ru": [2.62, 2.62, 2.65, 2.65, 2.74, 2.74, 2.74, 2.77, 2.77, 2.81, 2.81]}, "next_atom_beyond_those_A": 3.66, "Voronoi_volume_A3": 15.5, "from_the_nearest_Ru_site_A": 0.15, "Bader_charge_e": 1.31}, "emptiest_Ru_site_before_it_was_emptied": {"neighbours_A": {"Ru": [2.64, 2.64, 2.64, 2.64, 2.64, 2.64, 2.7, 2.7, 2.7, 2.7, 2.7, 2.7]}, "next_atom_beyond_those_A": 3.78, "Voronoi_volume_A3": 13.5}, "nearest_atom_to_that_site_now_A": 2.49, "Nb_to_that_A": 2.49, "over_the_lowest_form_eV": {"r²SCAN": 0.0}}, {"form": "B", "Nb": {"neighbours_A": {"Ru": [2.63, 2.63, 2.67, 2.68, 2.68, 2.71, 2.72, 2.72, 2.78, 2.8, 2.87]}, "next_atom_beyond_those_A": 3.64, "Voronoi_volume_A3": 15.4, "from_the_nearest_Ru_site_A": 0.14, "Bader_charge_e": 1.3}, "emptiest_Ru_site_before_it_was_emptied": {"neighbours_A": {"Ru": [2.64, 2.64, 2.64, 2.64, 2.64, 2.64, 2.7, 2.7, 2.7, 2.7, 2.7, 2.7]}, "next_atom_beyond_those_A": 3.78, "Voronoi_volume_A3": 13.5}, "nearest_atom_to_that_site_now_A": 2.57, "Nb_to_that_A": 2.57, "over_the_lowest_form_eV": {"r²SCAN": 0.08}}, {"form": "C", "Nb": {"neighbours_A": {"Ru": [2.67, 2.67, 2.67, 2.68, 2.68, 2.68, 2.73, 2.73, 2.74, 2.74, 2.75, 2.75]}, "next_atom_beyond_those_A": 3.77, "Voronoi_volume_A3": 14.0, "from_the_nearest_Ru_site_A": 0.0, "Bader_charge_e": 1.31}, "emptiest_Ru_site_before_it_was_emptied": {"neighbours_A": {"Ru": [2.64, 2.64, 2.64, 2.64, 2.64, 2.64, 2.7, 2.7, 2.7, 2.7, 2.7, 2.7]}, "next_atom_beyond_those_A": 3.78, "Voronoi_volume_A3": 13.5}, "nearest_atom_to_that_site_now_A": 2.61, "Nb_to_that_A": 4.69, "over_the_lowest_form_eV": {"r²SCAN": 0.17}}], "lowest_form_over_the_lowest_state_of_Nb_here_eV": {"r²SCAN": 2.68, "PBEsol": 2.9, "RPBE": 2.54}, "main_hops": [{"hop": 1, "between_forms": ["B", "B"], "atoms_that_move_A": [["Nb", 2.43]], "Nb_at_the_top": {"neighbours_A": {"Ru": [2.44, 2.47, 2.47, 2.5, 2.91, 2.91, 2.91, 2.91]}, "next_atom_beyond_those_A": 3.51, "Voronoi_volume_A3": 17.3, "Bader_charge_e": 1.3}, "top_over_its_two_ends_eV": {"r²SCAN": [1.36, 1.36]}, "top_over_the_lowest_form_eV": {"r²SCAN": 1.43}}, {"hop": 2, "between_forms": ["B", "one that isn't listed"], "atoms_that_move_A": [["Ru", 2.66]], "Ru_at_the_top": {"neighbours_A": {"Ru": [2.4, 2.45, 2.45, 2.54, 2.79, 2.8, 2.86, 2.86]}, "next_atom_beyond_those_A": 3.41, "Voronoi_volume_A3": 16.8, "Bader_charge_e": 0.06}, "top_over_the_lowest_form_eV": {"r²SCAN": 2.31}}, {"hop": 3, "between_forms": ["B", "C"], "atoms_that_move_A": [["Ru", 2.64]], "Ru_at_the_top": {"neighbours_A": {"Ru": [2.39, 2.44, 2.44, 2.55, 2.81, 2.81, 2.82, 2.82]}, "next_atom_beyond_those_A": 3.47, "Voronoi_volume_A3": 16.7, "Bader_charge_e": 0.06}, "top_over_its_two_ends_eV": {"r²SCAN": [2.29, 2.2]}, "top_over_the_lowest_form_eV": {"r²SCAN": 2.37}}], "lowest_route_in_any_direction": {"hops_in_a_repeat": 6, "repeat_A": 2.7, "highest_hop": 3, "migration_barrier_eV": {"r²SCAN": 2.37, "PBEsol": 2.44, "RPBE": 2.18}}}, {"defect": "Nb as an interstitial, or on a site beside an interstitial Ru atom", "not_calculated": "The learned potential put this defect's forms, and any routes that it found, over 1 eV above another's."}], "at_the_interface": [{"defect": "Nb on a site", "searched": {"PET-MAD": {"starts": 28, "forms": 12}, "r²SCAN": {"forms": 6}}, "forms": [{"form": "A", "Nb": {"height_A": -3.18, "neighbours_A": {"Ru": [2.61, 2.69, 2.7, 2.7, 2.71, 2.72, 2.72, 2.72, 2.73, 2.73, 2.74, 2.75]}, "next_atom_beyond_those_A": 3.73, "Voronoi_volume_A3": 14.1, "from_the_nearest_Ru_site_A": 0.06, "Bader_charge_e": 1.32}, "over_the_lowest_form_eV": {"r²SCAN": 0.0}}, {"form": "B", "Nb": {"height_A": -3.15, "neighbours_A": {"Ru": [2.66, 2.66, 2.66, 2.72, 2.72, 2.72, 2.72, 2.73, 2.73, 2.73, 2.73, 2.73]}, "next_atom_beyond_those_A": 3.75, "Voronoi_volume_A3": 14.1, "from_the_nearest_Ru_site_A": 0.07, "Bader_charge_e": 1.32}, "over_the_lowest_form_eV": {"r²SCAN": 0.01}}], "lowest_form_over_the_lowest_state_of_Nb_here_eV": {"r²SCAN": 0.0, "PBEsol": 0.0, "RPBE": 0.0}}, {"defect": "Nb in place of Ru, with one Ru vacancy", "searched": {"PET-MAD": {"starts": 292, "forms": 275, "paths": 678}, "r²SCAN": {"forms": 33, "paths": 20, "further_tops_looked_at": 4}}, "forms": [{"form": "A", "Nb": {"height_A": -3.03, "neighbours_A": {"Ru": [2.6, 2.62, 2.64, 2.65, 2.74, 2.75, 2.79, 2.8, 2.82, 2.84, 2.84]}, "next_atom_beyond_those_A": 3.46, "Voronoi_volume_A3": 15.7, "from_the_nearest_Ru_site_A": 0.26, "Bader_charge_e": 1.31}, "emptiest_Ru_site_before_it_was_emptied": {"height_A": -1.21, "neighbours_A": {"Ti": [2.41], "Ru": [2.59, 2.59, 2.63, 2.67, 2.67, 2.68, 2.68, 2.69, 2.75]}, "next_atom_beyond_those_A": 3.48, "Voronoi_volume_A3": 14.1}, "nearest_atom_to_that_site_now_A": 2.17, "Nb_to_that_A": 2.36, "over_the_lowest_form_eV": {"r²SCAN": 0.0}}, {"form": "B", "Nb": {"height_A": -3.04, "neighbours_A": {"Ru": [2.6, 2.63, 2.64, 2.65, 2.72, 2.75, 2.77, 2.79, 2.82, 2.83, 2.84]}, "next_atom_beyond_those_A": 3.56, "Voronoi_volume_A3": 15.7, "from_the_nearest_Ru_site_A": 0.31, "Bader_charge_e": 1.31}, "emptiest_Ru_site_before_it_was_emptied": {"height_A": -1.21, "neighbours_A": {"Ti": [2.41], "Ru": [2.59, 2.59, 2.63, 2.67, 2.67, 2.68, 2.68, 2.69, 2.75]}, "next_atom_beyond_those_A": 3.48, "Voronoi_volume_A3": 14.1}, "nearest_atom_to_that_site_now_A": 2.17, "Nb_to_that_A": 2.28, "over_the_lowest_form_eV": {"r²SCAN": 0.04}}, {"form": "C", "Nb": {"height_A": -3.14, "neighbours_A": {"Ru": [2.53, 2.62, 2.63, 2.64, 2.71, 2.73, 2.75, 2.77, 2.77, 2.79, 2.83]}, "next_atom_beyond_those_A": 3.55, "Voronoi_volume_A3": 15.1, "from_the_nearest_Ru_site_A": 0.17, "Bader_charge_e": 1.31}, "emptiest_Ru_site_before_it_was_emptied": {"height_A": -1.21, "neighbours_A": {"Ti": [2.41], "Ru": [2.59, 2.59, 2.63, 2.67, 2.67, 2.68, 2.68, 2.69, 2.75]}, "next_atom_beyond_those_A": 3.48, "Voronoi_volume_A3": 14.1}, "nearest_atom_to_that_site_now_A": 2.17, "Nb_to_that_A": 2.47, "over_the_lowest_form_eV": {"r²SCAN": 0.06}}, {"form": "D", "Nb": {"height_A": -3.18, "neighbours_A": {"Ru": [2.63, 2.68, 2.69, 2.7, 2.72, 2.72, 2.72, 2.73, 2.73, 2.73, 2.74, 2.74]}, "next_atom_beyond_those_A": 3.72, "Voronoi_volume_A3": 14.1, "from_the_nearest_Ru_site_A": 0.1, "Bader_charge_e": 1.32}, "emptiest_Ru_site_before_it_was_emptied": {"height_A": -3.26, "neighbours_A": {"Ru": [2.59, 2.61, 2.62, 2.63, 2.64, 2.66, 2.69, 2.69, 2.7, 2.72, 2.72, 2.73]}, "next_atom_beyond_those_A": 3.71, "Voronoi_volume_A3": 13.4}, "nearest_atom_to_that_site_now_A": 2.25, "Nb_to_that_A": 4.6, "over_the_lowest_form_eV": {"r²SCAN": 0.77}}, {"form": "E", "Nb": {"height_A": -3.23, "neighbours_A": {"Ru": [2.54, 2.67, 2.67, 2.69, 2.7, 2.7, 2.73, 2.73, 2.75, 2.76, 2.82]}, "next_atom_beyond_those_A": 3.68, "Voronoi_volume_A3": 14.9, "from_the_nearest_Ru_site_A": 0.06, "Bader_charge_e": 1.29}, "emptiest_Ru_site_before_it_was_emptied": {"height_A": -3.3, "neighbours_A": {"Ru": [2.59, 2.6, 2.6, 2.62, 2.63, 2.67, 2.69, 2.69, 2.71, 2.72, 2.72, 2.73]}, "next_atom_beyond_those_A": 3.72, "Voronoi_volume_A3": 13.3}, "nearest_atom_to_that_site_now_A": 2.43, "Nb_to_that_A": 2.68, "over_the_lowest_form_eV": {"r²SCAN": 0.86}}, {"form": "F", "Nb": {"height_A": -3.18, "neighbours_A": {"Ru": [2.66, 2.67, 2.67, 2.68, 2.68, 2.7, 2.71, 2.79, 2.8, 2.82, 2.88]}, "next_atom_beyond_those_A": 3.45, "Voronoi_volume_A3": 15.6, "from_the_nearest_Ru_site_A": 0.21, "Bader_charge_e": 1.31}, "emptiest_Ru_site_before_it_was_emptied": {"height_A": -3.24, "neighbours_A": {"Ru": [2.63, 2.63, 2.63, 2.64, 2.64, 2.65, 2.69, 2.69, 2.71, 2.71, 2.72, 2.72]}, "next_atom_beyond_those_A": 3.71, "Voronoi_volume_A3": 13.5}, "nearest_atom_to_that_site_now_A": 2.47, "Nb_to_that_A": 2.49, "over_the_lowest_form_eV": {"r²SCAN": 0.92}}, {"form": "G", "Nb": {"height_A": -3.25, "neighbours_A": {"Ru": [2.53, 2.66, 2.67, 2.68, 2.68, 2.7, 2.71, 2.73, 2.79, 2.8, 2.82]}, "next_atom_beyond_those_A": 3.63, "Voronoi_volume_A3": 15.1, "from_the_nearest_Ru_site_A": 0.12, "Bader_charge_e": 1.29}, "emptiest_Ru_site_before_it_was_emptied": {"height_A": -3.26, "neighbours_A": {"Ru": [2.59, 2.61, 2.62, 2.63, 2.64, 2.66, 2.69, 2.69, 2.7, 2.72, 2.72, 2.73]}, "next_atom_beyond_those_A": 3.71, "Voronoi_volume_A3": 13.4}, "nearest_atom_to_that_site_now_A": 2.48, "Nb_to_that_A": 2.62, "over_the_lowest_form_eV": {"r²SCAN": 1.06}}], "lowest_form_over_the_lowest_state_of_Nb_here_eV": {"r²SCAN": 1.58, "PBEsol": 1.71, "RPBE": 1.5}, "main_hops": [{"hop": 1, "between_forms": ["E", "G"], "atoms_that_move_A": [["Nb", 2.57]], "Nb_at_the_top": {"height_A": -3.16, "neighbours_A": {"Ru": [2.4, 2.47, 2.51, 2.53, 2.83, 2.85, 2.94, 2.97]}, "next_atom_beyond_those_A": 3.33, "Voronoi_volume_A3": 17.1, "Bader_charge_e": 1.3}, "top_over_its_two_ends_eV": {"r²SCAN": [1.43, 1.22]}, "top_over_the_lowest_form_eV": {"r²SCAN": 2.29}}, {"hop": 2, "between_forms": ["one that isn't listed", "one that isn't listed"], "atoms_that_move_A": [["Ru", 2.74]], "Ru_at_the_top": {"height_A": -2.16, "neighbours_A": {"Ru": [2.44, 2.47, 2.51, 2.53]}, "next_atom_beyond_those_A": 2.8, "Voronoi_volume_A3": 16.9, "Bader_charge_e": -0.15}, "top_over_the_lowest_form_eV": {"r²SCAN": 2.56}}, {"hop": 3, "between_forms": ["one that isn't listed", "one that isn't listed"], "atoms_that_move_A": [["Ru", 2.5]], "Ru_at_the_top": {"height_A": -2.17, "neighbours_A": {"Ru": [2.46, 2.49, 2.52, 2.53]}, "next_atom_beyond_those_A": 2.86, "Voronoi_volume_A3": 17.1, "Bader_charge_e": -0.08}, "top_over_the_lowest_form_eV": {"r²SCAN": 2.57}}, {"hop": 4, "between_forms": ["D", "F"], "atoms_that_move_A": [["Ru", 2.59]], "Ru_at_the_top": {"height_A": -3.11, "neighbours_A": {"Ru": [2.42, 2.49, 2.52, 2.54, 2.71, 2.78, 2.87, 2.94, 2.96]}, "next_atom_beyond_those_A": 3.43, "Voronoi_volume_A3": 16.5, "Bader_charge_e": 0.04}, "top_over_its_two_ends_eV": {"r²SCAN": [1.81, 1.66]}, "top_over_the_lowest_form_eV": {"r²SCAN": 2.58}}], "lowest_route_along_[2-1-10]": {"hops_in_a_repeat": 33, "repeat_A": {"[2-1-10]": 10.82, "[01-10]": 0.0}, "highest_hop": 4, "migration_barrier_eV": {"r²SCAN": 2.58, "PBEsol": 2.79, "RPBE": 2.44}}, "lowest_route_along_[01-10]": {"hops_in_a_repeat": 33, "repeat_A": {"[2-1-10]": 5.41, "[01-10]": 9.37}, "highest_hop": 4, "migration_barrier_eV": {"r²SCAN": 2.58, "PBEsol": 2.79, "RPBE": 2.44}}}, {"defect": "Nb as an interstitial, or on a site beside an interstitial Ru atom", "not_calculated": "The learned potential put this defect's forms, and any routes that it found, over 1 eV above another's."}], "result": {"in the perfect crystal": {"carried_in_r²SCAN_by": "Nb in place of Ru, with one Ru vacancy", "activation_energy_eV": {"r²SCAN": 5.05, "PBEsol": 5.34, "RPBE": 4.72}}, "along [2-1-10]": {"carried_in_r²SCAN_by": "Nb in place of Ru, with one Ru vacancy", "activation_energy_eV": {"r²SCAN": 4.16, "PBEsol": 4.5, "RPBE": 3.93}}, "along [01-10]": {"carried_in_r²SCAN_by": "Nb in place of Ru, with one Ru vacancy", "activation_energy_eV": {"r²SCAN": 4.16, "PBEsol": 4.5, "RPBE": 3.93}}, "segregation_energy_eV_negative_if_bound": {"r²SCAN": -0.19, "PBEsol": -0.19, "RPBE": -0.17}, "easiest_top_over_the_lowest_state_in_the_perfect_crystal_eV": {"r²SCAN": 3.97, "PBEsol": 4.31, "RPBE": 3.77}, "easiest_direction_less_the_perfect_crystal_eV": {"r²SCAN": -0.89, "PBEsol": -0.83, "RPBE": -0.79}, "agreement": "The methods agree on the sign. In r²SCAN, PBEsol and RPBE the activation energy is lower along the interface. They span 0.10 eV, or 11% of the largest.", "with_the_segregation_energy_counted": {"about": "That difference plus the segregation energy is the change in the activation energy of the flux of Nb, while it's dilute and in equilibrium with the perfect crystal. A strongly bound one soon fills its sites, and then gains less.", "easiest_direction_less_the_perfect_crystal_eV": {"r²SCAN": -1.08, "PBEsol": -1.03, "RPBE": -0.95}, "agreement": "The methods agree on the sign. In r²SCAN, PBEsol and RPBE that flux has a lower activation energy along the interface. They span 0.13 eV, or 12% of the largest."}, "log10_rates": {"about": "The common logarithm of (kT/h) exp(−E/kT), per second, with that activation energy as E. The prefactor is assumed, and entropies and correlation are left out, so it may be off by a few powers of ten.", "at_100_C": {"easiest direction": {"r²SCAN": -43.3, "PBEsol": -47.9, "RPBE": -40.2, "spread": 7.7}, "perfect crystal": {"r²SCAN": -55.3, "PBEsol": -59.2, "RPBE": -50.9, "spread": 8.3}}, "at_400_C": {"easiest direction": {"r²SCAN": -18.0, "PBEsol": -20.5, "RPBE": -16.3, "spread": 4.2}, "perfect crystal": {"r²SCAN": -24.7, "PBEsol": -26.8, "RPBE": -22.2, "spread": 4.6}}}}, "structures": {"of": "Nb in place of Ru, with one Ru vacancy, at the interface, relaxed in r²SCAN", "cell_A": [[10.8172, 0.0, 0.0], [-5.4086, 9.368, 0.0], [5.4086, -3.1227, 22.3658]], "interface_at_z_A": 11.18, "symbols": "N N N N N N N N N N N N N Ti Ti Ti Ti Ti Ti Ti Ti Ti Ti Ti Ti Ti Ru Ru Ru Ru Ru Ru Ru Ru Ru Ru Ru Ru Ru Ru Ru Ru Ti Ti Ti Ti Ti Ti Ti Ti Ti Ti Ti Ti Ti N N N N N N N N N N N N N Ti Ti Ti Ti Ti Ti Ti Ti Ti Ti Ti Ti Ti N N N N N N N N N N N N N Ti Ti Ti Ti Ti Ti Ti Ti Ti Ti Ti Ti Ti Ru Ru Ru Ru Ru Ru Ru Ru Ru Ru Ru Ru Ru Ru Ru Ru Ru Ru Ru Ru Ru Ru Ru Ru Ru Ru Ru Ru Ru Ru Ru Ru Ru Ru Ru Ru Ru Ru Ru Ru Ru Ru Ru Ru Ru Ru Ru Ru Ru Ru Ru Ru Ru Ru Ru Ru Ru Ru Ru Ru Ru Ru Ru Ru Ru Ru Ru Ru Ru Ru Ru Ru Ru Ru Ru Ru Ru Ru Nb", "lowest_form_A": [[9.99, 3.34, 18.35], [12.06, 1.21, 18.32], [2.09, 4.08, 18.36], [14.12, -0.96, 18.36], [4.12, 1.94, 18.35], [5.0, 4.84, 18.37], [0.02, 6.22, 18.4], [6.19, -0.24, 18.4], [7.04, 2.65, 18.37], [7.91, 5.51, 18.37], [8.33, -2.35, 18.4], [9.15, 0.51, 18.36], [11.24, -1.65, 18.35], [8.7, 2.21, 19.55], [10.82, 0.04, 19.5], [11.66, 2.86, 19.5], [12.87, -2.19, 19.55], [2.87, 0.72, 19.5], [3.78, 3.61, 19.55], [9.57, 5.0, 19.54], [4.91, -1.5, 19.53], [5.77, 1.47, 19.54], [6.65, 4.33, 19.54], [1.76, 5.74, 19.53], [7.88, -0.61, 19.53], [4.61, 6.52, 19.54], [1.18, 5.91, 21.86], [5.34, -1.08, 21.86], [3.97, 1.2, 21.75], [2.53, 3.52, 21.76], [3.86, 5.81, 21.76], [8.02, -1.2, 21.86], [6.76, 1.18, 21.76], [5.32, 3.51, 21.74], [6.6, 5.89, 21.74], [10.68, -1.15, 21.75], [9.41, 1.17, 21.76], [8.02, 3.59, 21.74], [9.32, 6.0, 21.76], [13.42, -1.06, 21.76], [12.06, 1.21, 21.77], [10.7, 3.58, 21.75], [7.52, 7.25, 12.26], [9.51, 5.09, 12.29], [5.01, -1.4, 12.34], [0.74, 2.98, 12.31], [1.65, 5.82, 12.32], [7.92, -0.74, 12.34], [2.95, 0.84, 12.28], [3.74, 3.68, 12.3], [4.6, 6.48, 12.29], [10.82, -0.02, 12.08], [5.83, 1.5, 12.29], [6.65, 4.36, 12.3], [8.68, 2.17, 12.31], [-1.65, 6.76, 13.48], [0.39, 4.62, 13.49], [1.24, 7.47, 13.51], [2.46, 2.47, 13.44], [3.32, 5.34, 13.49], [9.61, -1.17, 13.44], [4.58, 0.28, 13.47], [5.39, 3.17, 13.47], [6.27, 6.04, 13.46], [12.48, -0.43, 13.39], [7.46, 0.96, 13.49], [8.3, 3.86, 13.47], [10.38, 1.68, 13.4], [7.91, 5.55, 14.67], [9.97, 3.4, 14.67], [-0.0, 6.27, 14.68], [12.04, 1.23, 14.6], [2.07, 4.12, 14.67], [2.91, 7.0, 14.69], [3.32, -0.93, 14.65], [4.14, 1.95, 14.67], [4.99, 4.85, 14.68], [11.24, -1.63, 14.63], [6.23, -0.22, 14.68], [7.05, 2.66, 14.68], [9.16, 0.51, 14.64], [9.56, 5.06, 15.92], [11.64, 2.9, 15.89], [1.66, 5.79, 15.93], [2.9, 0.74, 15.89], [3.74, 3.63, 15.91], [4.58, 6.52, 15.92], [4.98, -1.42, 15.93], [5.8, 1.46, 15.92], [6.65, 4.35, 15.92], [12.9, -2.14, 15.9], [7.9, -0.7, 15.93], [8.72, 2.17, 15.9], [10.82, 0.02, 15.88], [8.31, 3.84, 17.16], [10.39, 1.68, 17.15], [0.41, 4.57, 17.17], [12.48, -0.46, 17.14], [2.48, 2.42, 17.15], [3.33, 5.31, 17.16], [9.15, 6.73, 17.16], [4.56, 0.25, 17.17], [5.38, 3.14, 17.16], [6.25, 6.03, 17.15], [6.65, -1.91, 17.2], [7.47, 0.97, 17.16], [9.56, -1.18, 17.16], [10.68, 0.43, 1.6], [9.36, 2.77, 1.56], [8.01, 5.09, 1.53], [6.64, 7.44, 1.56], [2.59, 0.39, 1.58], [1.27, 2.77, 1.58], [-0.08, 5.09, 1.54], [-1.46, 7.41, 1.54], [5.28, 0.39, 1.53], [3.95, 2.75, 1.55], [2.61, 5.12, 1.53], [1.24, 7.44, 1.52], [7.98, 0.42, 1.54], [6.64, 2.75, 1.52], [5.3, 5.11, 1.52], [3.94, 7.47, 1.54], [9.34, -0.38, 3.68], [8.0, 1.97, 3.65], [6.65, 4.3, 3.65], [5.29, 6.64, 3.65], [1.24, -0.39, 3.66], [-0.12, 1.98, 3.67], [-1.46, 4.31, 3.65], [-2.82, 6.64, 3.65], [3.96, -0.4, 3.66], [2.61, 1.96, 3.68], [1.25, 4.32, 3.66], [-0.1, 6.64, 3.65], [6.65, -0.39, 3.65], [5.3, 1.95, 3.65], [3.95, 4.3, 3.65], [2.59, 6.65, 3.64], [8.0, 0.39, 5.83], [6.66, 2.74, 5.82], [5.3, 5.06, 5.82], [3.93, 7.41, 5.83], [10.7, 0.4, 5.79], [9.35, 2.74, 5.83], [7.99, 5.07, 5.82], [6.63, 7.4, 5.82], [2.6, 0.38, 5.78], [1.25, 2.73, 5.8], [-0.11, 5.07, 5.83], [-1.47, 7.4, 5.83], [5.31, 0.38, 5.83], [3.96, 2.72, 5.82], [2.6, 5.07, 5.83], [1.25, 7.42, 5.83], [8.01, 1.98, 7.96], [6.64, 4.28, 7.97], [5.28, 6.57, 7.94], [12.05, -0.41, 7.86], [10.71, 1.95, 7.91], [9.34, 4.3, 7.94], [7.97, 6.63, 7.93], [3.95, -0.42, 7.92], [2.6, 1.9, 7.91], [1.24, 4.26, 7.93], [-0.12, 6.62, 7.94], [6.65, -0.41, 7.95], [5.32, 1.93, 7.93], [3.94, 4.25, 7.94], [2.57, 6.58, 7.95], [7.93, 0.42, 10.17], [6.68, 2.73, 10.11], [5.25, 5.0, 10.1], [3.84, 7.35, 10.16], [9.44, 2.76, 10.07], [7.96, 5.1, 10.1], [6.49, 7.47, 10.05], [2.52, 0.28, 9.98], [1.27, 2.62, 10.01], [-0.07, 5.08, 10.07], [-1.48, 7.38, 10.07], [5.27, 0.3, 10.06], [3.97, 2.61, 10.08], [2.56, 4.95, 10.09], [1.21, 7.41, 10.07], [9.44, -0.36, 8.16]], "top_of_the_easiest_route_A": [[9.99, 3.34, 18.35], [12.06, 1.21, 18.32], [2.09, 4.08, 18.36], [14.12, -0.96, 18.36], [4.12, 1.94, 18.35], [5.0, 4.84, 18.37], [0.02, 6.22, 18.4], [6.19, -0.24, 18.4], [7.04, 2.65, 18.37], [7.91, 5.51, 18.37], [8.33, -2.35, 18.4], [9.15, 0.51, 18.36], [11.24, -1.65, 18.35], [8.7, 2.21, 19.55], [10.82, 0.04, 19.5], [11.66, 2.86, 19.5], [12.87, -2.19, 19.55], [2.87, 0.72, 19.5], [3.78, 3.61, 19.55], [9.57, 5.0, 19.54], [4.91, -1.5, 19.53], [5.77, 1.47, 19.54], [6.65, 4.33, 19.54], [1.76, 5.74, 19.53], [7.88, -0.61, 19.53], [4.61, 6.52, 19.54], [1.18, 5.91, 21.86], [5.34, -1.08, 21.86], [3.97, 1.2, 21.75], [2.53, 3.52, 21.76], [3.86, 5.81, 21.76], [8.02, -1.2, 21.86], [6.76, 1.18, 21.76], [5.32, 3.51, 21.74], [6.6, 5.89, 21.74], [10.68, -1.15, 21.75], [9.41, 1.17, 21.76], [8.02, 3.59, 21.74], [9.32, 6.0, 21.76], [13.42, -1.06, 21.76], [12.06, 1.21, 21.77], [10.7, 3.58, 21.75], [7.54, 7.18, 12.3], [9.55, 5.03, 12.28], [5.05, -1.47, 12.28], [0.84, 2.88, 12.13], [1.67, 5.79, 12.36], [7.93, -0.75, 12.33], [3.04, 0.73, 12.32], [3.8, 3.64, 12.35], [4.63, 6.46, 12.28], [10.88, -0.1, 12.3], [5.88, 1.46, 12.29], [6.69, 4.32, 12.32], [8.75, 2.11, 12.28], [-1.62, 6.71, 13.48], [0.43, 4.53, 13.44], [1.27, 7.46, 13.51], [2.51, 2.41, 13.42], [3.34, 5.3, 13.52], [9.6, -1.21, 13.48], [4.64, 0.23, 13.48], [5.44, 3.13, 13.48], [6.29, 6.0, 13.48], [12.55, -0.49, 13.45], [7.5, 0.93, 13.49], [8.34, 3.8, 13.46], [10.44, 1.65, 13.41], [7.94, 5.5, 14.68], [10.01, 3.34, 14.64], [0.02, 6.24, 14.68], [12.09, 1.2, 14.62], [2.09, 4.07, 14.66], [2.94, 6.98, 14.69], [3.36, -0.98, 14.67], [4.19, 1.92, 14.68], [5.01, 4.82, 14.69], [11.26, -1.68, 14.68], [6.25, -0.25, 14.68], [7.08, 2.63, 14.68], [9.18, 0.48, 14.66], [9.59, 5.03, 15.91], [11.66, 2.88, 15.89], [1.68, 5.76, 15.93], [2.92, 0.72, 15.9], [3.75, 3.61, 15.91], [4.6, 6.5, 15.93], [5.01, -1.45, 15.93], [5.83, 1.44, 15.93], [6.67, 4.32, 15.92], [12.92, -2.17, 15.91], [7.92, -0.71, 15.94], [8.75, 2.16, 15.91], [10.84, 0.0, 15.9], [8.33, 3.83, 17.16], [10.4, 1.68, 17.14], [0.42, 4.56, 17.16], [12.49, -0.47, 17.15], [2.49, 2.41, 17.15], [3.34, 5.3, 17.16], [9.16, 6.72, 17.16], [4.57, 0.24, 17.17], [5.4, 3.14, 17.16], [6.26, 6.02, 17.16], [6.66, -1.92, 17.2], [7.48, 0.97, 17.16], [9.57, -1.19, 17.17], [10.66, 0.46, 1.59], [9.34, 2.79, 1.56], [7.99, 5.11, 1.53], [6.61, 7.46, 1.55], [2.57, 0.41, 1.58], [1.25, 2.8, 1.59], [-0.1, 5.12, 1.56], [-1.48, 7.43, 1.53], [5.26, 0.41, 1.53], [3.93, 2.76, 1.55], [2.59, 5.14, 1.53], [1.22, 7.46, 1.52], [7.95, 0.45, 1.54], [6.62, 2.77, 1.52], [5.28, 5.14, 1.52], [3.91, 7.49, 1.53], [9.29, -0.33, 3.63], [7.96, 2.01, 3.65], [6.62, 4.35, 3.63], [5.25, 6.69, 3.66], [1.19, -0.34, 3.65], [-0.15, 2.02, 3.68], [-1.49, 4.37, 3.66], [-2.86, 6.68, 3.64], [3.91, -0.35, 3.65], [2.56, 2.0, 3.68], [1.22, 4.36, 3.67], [-0.14, 6.69, 3.67], [6.6, -0.35, 3.66], [5.26, 1.99, 3.65], [3.93, 4.34, 3.61], [2.55, 6.69, 3.65], [7.94, 0.47, 5.82], [6.58, 2.81, 5.8], [5.24, 5.12, 5.8], [3.84, 7.52, 5.76], [10.62, 0.44, 5.78], [9.28, 2.83, 5.8], [7.92, 5.16, 5.82], [6.57, 7.48, 5.8], [2.51, 0.43, 5.77], [1.17, 2.83, 5.8], [-0.12, 5.16, 5.88], [-1.58, 7.5, 5.81], [5.23, 0.45, 5.82], [3.9, 2.79, 5.8], [2.56, 5.14, 5.75], [1.21, 7.44, 5.87], [9.25, -0.26, 7.94], [7.93, 2.07, 7.92], [6.6, 4.37, 7.97], [11.93, -0.3, 7.9], [10.58, 2.03, 7.84], [9.27, 4.41, 7.93], [7.86, 6.73, 7.94], [3.8, -0.27, 7.93], [2.53, 2.0, 7.85], [-0.36, 6.84, 7.96], [6.58, -0.29, 7.94], [5.24, 2.01, 7.94], [3.87, 4.28, 7.94], [1.68, 5.56, 8.07], [7.87, 0.52, 10.06], [6.61, 2.81, 10.11], [5.22, 5.07, 10.14], [3.71, 7.55, 10.14], [10.57, 0.6, 10.01], [9.35, 2.92, 10.06], [7.9, 5.22, 10.1], [6.43, 7.52, 10.12], [2.36, 0.54, 10.03], [1.15, 3.09, 9.63], [-0.14, 5.24, 10.05], [-1.69, 7.62, 10.11], [5.21, 0.41, 10.06], [3.84, 2.68, 10.07], [2.66, 5.08, 10.31], [1.18, 7.49, 10.0], [5.02, 6.7, 8.0]]}, "run_times": ["search for forms and paths on the learned potential PET-MAD, 15 runs (95 to 187 atoms): 2 to 2,195 s each on 8 vCPUs (AMD EPYC, Intel Xeon).", "search for forms and paths on the learned potential PET-MAD, 2 runs (186 to 188 atoms): 3,259 to 11,630 s each on 16 vCPUs (AMD EPYC, Intel Xeon).", "force constants on the learned potential PET-MAD, from which DFT's optimiser starts, 16 runs (186 to 187 atoms): 53 to 381 s each on 8 vCPUs (AMD EPYC, Intel Xeon).", "r²SCAN relaxations of forms, paths and saddles in the DFT code, 18 runs (186 to 187 atoms): 24 to 136 s each on one H100.", "r²SCAN single point, with a search for lower electronic states, in the DFT code, 13 runs (186 to 187 atoms): 75 to 125 s each on one H100.", "PBEsol stresses of the perfect crystal, for its lattice, in the DFT code (2 atoms): 13 s on 16 vCPUs (AMD EPYC).", "PBEsol single point, with a search for lower electronic states, in the DFT code, 6 runs (186 to 187 atoms): 41 to 70 s each on one H100.", "RPBE stresses of the perfect crystal, for its lattice, in the DFT code (2 atoms): 13 s on 16 vCPUs (AMD EPYC).", "RPBE single point, with a search for lower electronic states, in the DFT code, 6 runs (186 to 187 atoms): 41 to 74 s each on one H100.", "r²SCAN single point, with a search for lower electronic states, in the DFT code (187 atoms): 119 s on one H200.", "PBEsol single point, with a search for lower electronic states, in the DFT code (187 atoms): 71 s on one H200.", "RPBE single point, with a search for lower electronic states, in the DFT code (187 atoms): 74 s on one H200.", "r²SCAN relaxations of forms, paths and saddles in the DFT code, 8 runs (95 to 96 atoms): 205 to 1,066 s each on 8 vCPUs (AMD EPYC, AMD EPYC 9755).", "r²SCAN single point, with a search for lower electronic states, in the DFT code, 8 runs (95 to 96 atoms): 584 to 1,409 s each on 8 vCPUs (AMD EPYC, AMD EPYC 9755).", "PBEsol single point, with a search for lower electronic states, in the DFT code, 4 runs (95 to 96 atoms): 355 to 728 s each on 8 vCPUs (AMD EPYC, AMD EPYC 9755).", "RPBE single point, with a search for lower electronic states, in the DFT code, 4 runs (95 to 96 atoms): 338 to 874 s each on 8 vCPUs (AMD EPYC, AMD EPYC 9755)."]}